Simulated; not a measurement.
{"property": "ideal tensile strength", "host": "W5Si3", "host_structure": "W5Si3-type", "load": "tension along [1 0 0]", "series": ["Ideal strengths of W5Si3-type W5Si3", "The ideal strength of W5Si3-type crystals in tension along [1 0 0]"], "definition": "The crystal is stretched along [1 0 0], which is z, with its atoms and the other five stresses relaxed. The x axis is along [0 1 0]. The ideal strength is the first peak of the true stress against the engineering strain, along a path that keeps the cell's periodicity and the symmetry that the load leaves. It is an upper bound for a crystal with no defects, and real ones usually fail far below it.", "method": "r²SCAN, PBEsol and RPBE each relaxed the crystal and followed its own path, in VASP 6.6.1 (a patched build), in a cell of 16 atoms with 375 k-points and Methfessel–Paxton smearing of 0.2 eV. All values are from plane waves to 600 eV and the PAW datasets W_sv_GW and Si. Stresses were corrected for the basis's Pulay stress. An optimiser of ours relaxed whatever the load's symmetry leaves free, until what was left should change the stress by about 1% or 0.02 GPa, though a point, even the peak, can be some 6% high where the crystal is about to give way. The highest point was then nudged, within that symmetry, and relaxed again more tightly. A fall of under 2% or 0.12 GPa isn't counted as a peak. The peak is the highest calculated point, so its strain can be off by half a step, and its stress can be about 2% low. The runs had no spin, and at the highest stress a start from parallel moments found no lower state. r²SCAN's path was tested near its highest stress, and further back if it was unstable there. The test took the phonons by finite displacements (Phonopy), at Γ alone, and long waves in every direction from the elastic constants under that stress. It misses instabilities at other wavevectors, and any that has healed by that strain. Wavevectors are in the conventional cell's reciprocal vectors. There is no spin–orbit coupling, zero-point motion or temperature.", "known_errors": "On the cases calculated so far, the main method missed its check against published measurements, most of them taken from abstracts or at second hand: the limit in tension should be at least the strength of the best whiskers, nanowires and sheets, and was 2.4 times that at the median of 31 axes. But it was over 10% below in 5, mostly fcc metals along [1 1 0], whose measurements are themselves doubtful. Over all, the order was right in 84% of the pairs whose measurements differ by over 30%. In a sample of cases, a finer k-mesh with less smearing moved most peaks by under 1%, but several metals' by up to 7%. Where a curve pauses, the mesh can also decide whether that pause counts as the first peak, and so change the value severalfold. Single points in a second code, our DFT code, on the same structures gave most peak stresses within 2%, and all over 1 GPa within 6%. A metal's first slope is less certain than its peak. ", "peak_stress_GPa": {"r2SCAN": 24.8, "PBEsol": 25.2, "RPBE": 22.0}, "agreement": "The methods span 3.2 GPa, or 13% of their mean size.", "strain_at_the_peak_percent": {"r2SCAN": 17.5, "PBEsol": 17.5, "RPBE": 17.5}, "how_the_path_ends": {"r2SCAN, PBEsol and RPBE": "The stress passes through a smooth peak."}, "earlier_instability": "In r²SCAN no tested phonon or long wave is clearly unstable at a strain of 15.0%, where the stress is 99% of its highest.", "peak_stress_over_modulus_under_this_load_r2SCAN": 0.062, "unstrained_crystal": {"space_group": "I4/mcm (140)", "conventional_cell_to_which_the_indices_refer": {"r2SCAN": {"a_ang": 9.614, "c_ang": 4.937}, "PBEsol": {"a_ang": 9.599, "c_ang": 4.927}, "RPBE": {"a_ang": 9.704, "c_ang": 4.996}}, "modulus_under_this_load_from_the_elastic_constants_r2SCAN_GPa": 397, "the_same_from_a_parabola_through_the_path's_first_three_points_r2SCAN_GPa": 399, "structure_r2SCAN": {"cell_ang": [[4.807, 2.469, -4.807], [-4.807, 2.469, 4.807], [4.807, -2.469, 4.807]], "atoms_ang": ["W 4.807 1.234 0.000", "W 0.000 1.234 4.807", "W 2.150 0.000 0.726", "W 2.657 2.469 4.081", "W 0.726 0.000 7.464", "W 4.081 2.469 -2.657", "W 2.150 2.469 -0.726", "W 2.657 0.000 5.533", "W 0.726 2.469 2.150", "W 4.081 0.000 2.657", "Si 0.000 1.234 0.000", "Si 0.000 3.703 0.000", "Si 6.420 0.000 1.613", "Si -1.613 2.469 3.194", "Si 1.613 0.000 3.194", "Si 3.194 2.469 1.613"]}}, "path_r2SCAN": {"columns": ["strain_percent", "stress_GPa", "energy_meV_per_atom", "volume_change_percent", "strain_along_x_percent", "strain_along_y_percent", "the_W–Si_bond_that_stretches_most_ang"], "rows": ["0.0 | 0.0 | 0.0 | 0.0 | 0.0 | 0.0 | 2.583", "1.0 | 3.82 | 1.7 | 0.4 | -0.3 | -0.2 | 2.598", "2.5 | 8.89 | 10.2 | 1.1 | -0.8 | -0.6 | 2.622", "5.0 | 15.5 | 37.2 | 2.1 | -1.5 | -1.3 | 2.667", "7.5 | 20.0 | 75.6 | 3.1 | -2.2 | -1.9 | 2.719", "10.0 | 22.4 | 120.9 | 4.1 | -3.0 | -2.4 | 2.785", "12.5 | 23.5 | 169.0 | 5.2 | -3.7 | -2.9 | 2.858", "15.0 | 24.4 | 218.5 | 6.3 | -4.4 | -3.3 | 2.932", "17.5 | 24.8 | 268.9 | 7.4 | -5.1 | -3.7 | 3.011", "20.0 | 24.5 | 318.8 | 8.6 | -5.7 | -4.0 | 3.093", "22.5 | 24.5 | 367.7 | 9.7 | -6.4 | -4.3 | 3.172", "25.0 | 23.2 | 415.1 | 11.1 | -7.0 | -4.4 | 3.298"]}, "tests_of_stability_r2SCAN": {"columns": ["strain_percent", "lowest_phonon", "stiffness_of_the_softest_long_wave_GPa"], "rows": ["15.0 | 1.25 THz at Γ | 25.6"]}, "path_PBEsol_strain_percent_and_stress_GPa": "0.0 0.01; 1.0 3.73; 2.5 8.72; 5.0 15.3; 7.5 19.8; 10.0 22.4; 12.5 23.7; 15.0 24.7; 17.5 25.2; 20.0 25.1; 22.5 24.9; 25.0 24.9; 27.5 24.5", "path_RPBE_strain_percent_and_stress_GPa": "0.0 0.0; 1.0 3.37; 2.5 7.88; 5.0 13.8; 7.5 17.7; 10.0 19.8; 12.5 20.7; 15.0 21.6; 17.5 22.0; 20.0 21.9; 22.5 21.8; 25.0 21.7; 27.5 20.5", "at_the_highest_stress_r2SCAN": {"space_group": "Ibam (72)", "stresses_xx_yy_zz_yz_xz_xy_GPa_tension_positive": [0.02, -0.02, 24.8, 0.0, 0.0, 0.0], "bonds_in_the_cell_with_their_lengths_unstrained_and_here_ang": ["8 W–Si: 2.58 to 3.01", "4 W–Si: 2.53 to 2.92", "4 W–Si: 2.56 to 2.94", "4 W–W: 2.86 to 3.11", "8 W–W: 3.02 to 3.28", "8 W–Si: 2.59 to 2.64", "4 W–Si: 2.56 to 2.56", "6 more sets", "2 W–W: 2.47 to 2.38", "2 Si–Si: 2.47 to 2.38", "8 W–Si: 2.82 to 2.68"], "structure": {"cell_ang": [[4.563, 2.378, -5.648], [-4.563, 2.378, 5.648], [4.563, -2.378, 5.648]], "atoms_ang": ["W 4.563 1.189 0.000", "W 0.000 1.189 5.648", "W 2.037 0.000 1.005", "W 2.526 2.378 4.644", "W 0.702 0.000 8.621", "W 3.862 2.378 -2.973", "W 2.037 2.378 -1.005", "W 2.526 0.000 6.653", "W 0.702 2.378 2.675", "W 3.862 0.000 2.973", "Si 0.000 1.189 0.000", "Si 0.000 3.566 0.000", "Si 6.119 0.000 1.768", "Si -1.556 2.378 3.880", "Si 1.556 0.000 3.880", "Si 3.007 2.378 1.768"]}}, "run_times": ["r²SCAN relaxation of the crystal, in VASP (16 atoms): 1,247 s on 32 vCPUs (AMD EPYC).", "r²SCAN relaxations along the path, in VASP, 5 runs (16 atoms): 807 to 2,690 s each on 32 vCPUs (AMD EPYC, Intel Xeon).", "r²SCAN single point at the peak, and a trial of moments, in VASP (16 atoms): 1,458 s on 32 vCPUs (AMD EPYC).", "r²SCAN phonons and stiffness of the unstrained crystal, in VASP (32 atoms): 10,341 s on 32 vCPUs (AMD EPYC).", "r²SCAN phonons and stiffness of the strained crystal, in VASP (16 atoms): 11,960 s on 32 vCPUs (AMD EPYC).", "PBEsol relaxation of the crystal, in VASP (16 atoms): 381 s on 32 vCPUs (AMD EPYC).", "PBEsol relaxations along the path, in VASP, 3 runs (16 atoms): 1,284 to 1,694 s each on 32 vCPUs (AMD EPYC, Intel Xeon).", "RPBE relaxation of the crystal, in VASP (16 atoms): 352 s on 32 vCPUs (AMD EPYC).", "RPBE relaxations along the path, in VASP, 3 runs (16 atoms): 1,244 to 1,421 s each on 32 vCPUs (AMD EPYC, Intel Xeon)."]}